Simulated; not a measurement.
{"property": "how strain changes a point defect's energies", "host": "silicon", "formula": "Si", "defect": "Al on a site of Si paired with Bi on a site of Si", "symbol": "Al_Si–Bi_Si", "method": "Plane-wave PAW DFT, in a supercell of 256 sites with one k-point away from Γ, Gaussian smearing of 0.01 eV and no symmetry, at 0 K and without vibrations, dispersion or spin–orbit coupling. Each charge starts from its own lowest site, structure and spin, which a search of many sites, rebonded shapes and random moves had found in r²SCAN and HSE06, without strain and with an older build. HSE06 relaxed the atoms to 0.005 eV/Å without strain, and to 0.01 at each strain of the series. DD-r²SCAN and r²SCAN each moved the atoms again, without strain. Each method has its own lattice and elastic constants, and its cutoff's middle is 390 eV in HSE06, 450 eV in DD-r²SCAN and 450 eV in r²SCAN. DD-r²SCAN is a dielectric-dependent global hybrid on r²SCAN, whose 8.5% of exact exchange is the inverse of r²SCAN's optical permittivity. G₀W₀ gives only the slope of the host's gap, on r²SCAN's orbitals and lattice and among 6×6×6 k-points, and warned that its gap or screening isn't converged. Each relaxed cell was searched for lower electronic states. A strained one starts from the unstrained structure and magnetic order, so another form may come lower under strain. Dipoles come from the stress less the perfect supercell's, averaged over the defect's own symmetry.", "known_error": "Against measurements, and as a share of their mean size, HSE06 missed the volumes of 12 dopants in Si, Ge, GaAs and diamond by 20% on average, the pressure shifts of 16 levels in Si, Ge, GaAs and InP by 19%, and the traceless dipoles of 6 defects in Si and diamond by 26%, with every clear sign right. Most of those levels' shifts are largely the band's own. No other host was checked, and so no oxide or nitride.", "definitions": "Strain and stress are positive in tension. The conventional cell's a lies along x and its b in the plane of x and y, and tensors are listed as xx, yy, zz, yz, xz and xy. The elastic dipole is minus the formation energy's slope in the strain, with the atoms' chemical potentials fixed. The relaxation volume is that energy's slope in the pressure, where 1 Å³ is 6.24 meV/GPa. It's the crystal's change of volume at a fixed number of sites. An atom's listed neighbours are only its nearest, and may leave out bonds that are over about a tenth longer. Under biaxial strain the crystal is a film on the named plane with a free face, and under uniaxial stress a bar along the named direction with free sides, both by linear elasticity. Slopes are for the printed orientation under each equivalent plane or direction. The series takes at each sign the one that lowers the energy most, as if the defect could turn.", "notes": [], "host_crystal": {"space_group": "Fd-3m", "a_b_c_Å": {"HSE06": [5.439, 5.439, 5.439], "DD-r²SCAN": [5.438, 5.438, 5.438], "r²SCAN": [5.444, 5.444, 5.444]}, "volume_per_atom_Å3": {"HSE06": 20.11, "DD-r²SCAN": 20.1, "r²SCAN": 20.17}, "bulk_modulus_GPa": {"HSE06": 98, "DD-r²SCAN": 99, "r²SCAN": 97}, "elastic_constants_in_HSE06_GPa": {"C11": 169, "C12": 63, "C44": 81}, "band_gap_eV": {"HSE06": 1.14, "DD-r²SCAN": 1.13, "r²SCAN": 0.77}, "gap_under_pressure_meV_per_GPa": {"HSE06": -17.8, "DD-r²SCAN": -17.0, "r²SCAN": -17.7, "G₀W₀": -15.4}}, "states": [{"charge": 0, "net_spin_μB": 0, "structure_in_HSE06": {"point_group_within_0.04_Å": "3m", "in_words": "One Al has 3 Si at 2.39 Å and 1 Bi at 2.66 Å, and lies 0.36 Å from a site of Si, which in the perfect crystal has 4 neighbours at a mean 2.35 Å. One Bi has 3 Si at 2.60 Å and 1 Al at 2.66 Å, and lies on a site of Si, which in the perfect crystal has 4 neighbours at a mean 2.35 Å.", "nearest_atoms_Å": ["Al -0.77 -0.77 0.77", "Bi 0.77 0.77 -0.77", "Si 0.86 -2.00 2.00", "Si -2.00 0.86 2.00", "Si -2.00 -2.00 -0.86", "Si -0.68 2.30 -2.30", "Si 2.30 -0.68 -2.30", "Si 2.30 2.30 0.68"]}, "Bader_charges_and_volumes_in_HSE06": "Al +1.91 e and 7.9 Å³; Bi -0.48 e and 33.3 Å³", "elastic_dipole_eV": {"HSE06": [11.9, 11.9, 11.9, 0.4, 0.4, -0.4], "DD-r²SCAN": [12.1, 12.1, 12.1, 0.4, 0.4, -0.4], "r²SCAN": [12.0, 12.0, 12.0, 0.4, 0.4, -0.4]}, "relaxation_volume_Å3": {"HSE06": 19.5, "DD-r²SCAN": 19.6, "r²SCAN": 19.9}, "slopes_of_the_formation_energy": {"meV_per_%_of_biaxial_strain": {"(0 0 1), (0 1 0), (1 0 0)": {"HSE06": -150, "DD-r²SCAN": -153, "r²SCAN": -152}}, "meV_per_%_of_strain_under_uniaxial_stress": {"[1 1 0], [1 0 -1], [0 1 -1]": {"HSE06": -66, "DD-r²SCAN": -68, "r²SCAN": -68}, "[1 -1 0], [0 1 1], [1 0 1]": {"HSE06": -74, "DD-r²SCAN": -76, "r²SCAN": -75}}}}], "agreement_of_the_methods": "Each of the defect's volumes and slopes has 3 methods. Of the 4 that aren't close to zero, they agree on every sign, and their range is a median 2% of the largest size.", "series_in_HSE06": {"hydrostatic_pressure": {"volume_change_%": [-1.5, 0.0, 1.5], "pressure_GPa": [1.52, 0.0, -1.42], "band_gap_eV": [1.109, 1.136, 1.162], "charge_0": {"change_in_formation_energy_meV": [181, 0, -177], "mean_distance_from_Al_to_its_3_nearest_Si_Å": [2.379, 2.39, 2.401], "mean_distance_from_Bi_to_its_3_nearest_Si_Å": [2.593, 2.604, 2.615]}}, "biaxial_strain_on_(0 0 1)_unless_another_is_named": {"strain_%": [-2.0, -1.0, 0.0, 1.0, 2.0], "stress_GPa": [-3.92, -1.9, 0.0, 1.8, 3.49], "volume_change_per_unit_strain": 1.26, "band_gap_eV": [0.89, 1.015, 1.136, 0.965, 0.799], "charge_0": {"change_in_formation_energy_meV": [296, 149, 0, -151, -303], "mean_distance_from_Al_to_its_3_nearest_Si_Å": [2.372, 2.381, 2.39, 2.399, 2.409], "mean_distance_from_Bi_to_its_3_nearest_Si_Å": [2.586, 2.595, 2.604, 2.614, 2.623]}}, "uniaxial_stress_along_[1 1 0]_unless_another_is_named": {"strain_%": [-1.0, 0.0, 1.0], "stress_GPa": [-1.76, 0.0, 1.7], "volume_change_per_unit_strain": 0.59, "band_gap_eV": [1.027, 1.136, 1.048], "charge_0": {"direction": ["[1 1 0]", null, "[1 -1 0]"], "change_in_formation_energy_meV": [65, 0, -75], "mean_distance_from_Al_to_its_3_nearest_Si_Å": [2.387, 2.39, 2.396], "mean_distance_from_Bi_to_its_3_nearest_Si_Å": [2.601, 2.604, 2.61]}}}, "run_times": ["HSE06 relaxation and search for lower states of the perfect supercell, in the DFT code (256 atoms): 30 s on one H200.", "HSE06 relaxation and search for lower states, in the DFT code (256 atoms): 38 s on one H100.", "HSE06 relaxations and searches for lower states under strain of the perfect supercell, in the DFT code, 2 runs (256 atoms): 59 to 105 s each on one H100.", "HSE06 relaxations and searches for lower states under strain of the perfect supercell, in the DFT code, 2 runs (256 atoms): 61 to 65 s each on one H200.", "HSE06 relaxations and searches for lower states under strain, in the DFT code (256 atoms): 244 s on one H100.", "DD-r²SCAN relaxation and search for lower states of the perfect supercell, in the DFT code (256 atoms): 47 s on one H200.", "DD-r²SCAN relaxation and search for lower states, in the DFT code (256 atoms): 50 s on one H100.", "r²SCAN relaxation and search for lower states of the perfect supercell, in the DFT code (256 atoms): 158 s on 16 vCPUs (AMD EPYC).", "r²SCAN relaxation and search for lower states, in the DFT code (256 atoms): 245 s on 16 vCPUs (AMD EPYC 9755)."]}